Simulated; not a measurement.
{"title": "Diffusion of F through Cu, as an interstitial", "series": ["F in elemental metals, between the sites", "Light impurities in Cu, between the sites"], "method": "Plane-wave PAW DFT in VASP 6.6.1, in a neutral periodic cell of the ideal crystal, of fixed size, with no spin–orbit coupling. The supercells have no spin, though PBEsol tested the guest's main structures for a moment. The learned potentials PET-MAD-S 1.6 and PET-OMat-S 1.0 proposed structures and shaped the optimiser's steps, and give none of the values. r²SCAN relaxed them with quicker settings: a coarse 2×2×2 k-mesh, a smearing of 0.2 eV, a cutoff of 400 eV, and softer PAW datasets, some with fewer semicore shells. Those also gave the guest's force constants, by central differences with the host held still. Its final energies are single points at 500 eV, with the recommended or harder datasets, on a 6×6×6 mesh in the coarse mesh's density (Harris's energy), extrapolated from a smearing of 0.1 eV to none. For those each structure was given any symmetry that it had within 0.1 Å, and stretched to those datasets' lattice, which was relaxed at 800 eV. r²SCAN+rVV10, PBEsol and RPBE gave single points at those structures on the coarse mesh, stretched to each one's own lattice (for r²SCAN+rVV10 only to first order, by the pressure), and take r²SCAN's correction for the mesh and its force constants. Each relaxed its own gases and elements.", "search": "Between them the potentials found 8 forms and tried 41 paths. r²SCAN's runs on those that could matter numbered 4 for single points, 2 for relaxations and 1 for searches for saddles. Each new saddle that converged was followed down to its ends. Twenty random cases were searched again, harder and from another seed but with the same potentials. They gave no path that was over 0.02 eV (1%) lower. The guest may push out a host atom that stays near, but the crystal has no other defect. In a real film, grain boundaries are often much faster than the lattice.", "definitions": "A migration barrier is the highest saddle of the lowest path found on which the guest can travel without end in those directions, over its lowest form. Directions are on the conventional cell's three axes. The diffusivity is a lone interstitial's, from harmonic transition-state theory for each hop found, summed over the crystal's network of them. It counts only the guest's own vibrations, and leaves out the host's, tunnelling, recrossing, expansion, melting and changes of phase. The theory fails where a barrier is under a few kT, and an error of 0.1 eV is 0.75 decades at 400 °C. The activation energy and D₀ are those of the tangent to ln D against 1/kT. The permeability is the interstitials' steady flux times a film's thickness, with 1 bar of each named gas on one side and no guest on the other. It assumes a dilute solution, surfaces in equilibrium with the gases, and that no compound of the guest forms, so under a reactive gas it's only a coefficient, to be scaled down to the guest's real activity. A relaxation volume is the defect's swelling of the crystal at a fixed shape: the rise in the cell's pressure times its volume, over the bulk modulus for an even scaling of the perfect crystal. A free crystal's can differ much where the crystal is anisotropic or its atoms shift under pressure, and a small one even in sign. The strain energy is roughly what the even swelling would release, and hasn't been taken off.", "known_errors": "We found no sound measurement for this sort of guest and host, so these values are unchecked. In tests, a still finer mesh moved barriers by up to 0.04 eV (3%) in eight cases, harder datasets at 600 eV by up to 0.01 eV (1%) in six, and a self-consistent density by as much in five. The fine mesh's own correction can be 0.2 eV (about 10%), so the path that the coarse one chose may not be quite the lowest. The cell's size wasn't tested. Relaxation volumes come from the coarse mesh, and were up to 12% off for five interstitials, and probably about 20% for copper's vacancy, though one doubtful test gave 50%. A hop that seemed to lie well under the highest had only one single point, which can miss its top.", "host": {"name": "Cu", "structure": "face-centred cubic", "space_group": "Fm-3m (225)", "r²SCAN lattice constants, Å": [3.574, 3.574, 3.574], "r²SCAN bulk modulus, under a uniform stretch with no relaxation, GPa": 162, "supercell": "108 sites, about 11 Å or more from their images"}, "traps": "In r²SCAN, a vacancy binds this guest by 2.08 eV. With vacancies in equilibrium, r²SCAN has only about 10^-9 of the guests as interstitials at 400 °C. So a measured diffusivity would be that much lower, unless the guest moves faster with vacancies, which wasn't calculated. Such traps lower the effective diffusivity, but not the steady permeation by interstitials.", "values": {"migration barrier in all three dimensions, eV": {"static": {"r²SCAN": 0.21, "r²SCAN+rVV10": 0.23, "PBEsol": 0.21, "RPBE": 0.16}, "with zero-point energies": {"r²SCAN": 0.21, "r²SCAN+rVV10": 0.22, "PBEsol": 0.2, "RPBE": 0.14}}, "agreement": "r²SCAN, r²SCAN+rVV10, PBEsol and RPBE put the lowest static barrier from 0.16 to 0.23 eV, a spread of 33% of r²SCAN's value.", "diffusivity": {"log₁₀ D, with D in m²/s": {"100 °C": {"r²SCAN": -9.6, "r²SCAN+rVV10": -9.8, "PBEsol": -9.6, "RPBE": -8.8}, "400 °C": {"r²SCAN": -8.3, "r²SCAN+rVV10": -8.5, "PBEsol": -8.4, "RPBE": -7.9}, "800 °C": {"r²SCAN": -7.8, "r²SCAN+rVV10": -7.8, "PBEsol": -7.8, "RPBE": -7.5}}, "activation energy at 400 °C, eV": {"r²SCAN": 0.21, "r²SCAN+rVV10": 0.22, "PBEsol": 0.21, "RPBE": 0.15}, "log₁₀ D₀ at 400 °C, with D₀ in m²/s": {"r²SCAN": -6.8, "r²SCAN+rVV10": -6.8, "PBEsol": -6.8, "RPBE": -6.8}}, "log₁₀ of the permeability, in atoms m⁻¹ s⁻¹": {"under F₂": {"100 °C": {"r²SCAN": 12.5, "r²SCAN+rVV10": 11.4, "PBEsol": 6.3, "RPBE": 10.0}, "400 °C": {"r²SCAN": 15.1, "r²SCAN+rVV10": 14.5, "PBEsol": 11.6, "RPBE": 13.7}, "800 °C": {"r²SCAN": 16.3, "r²SCAN+rVV10": 15.9, "PBEsol": 14.2, "RPBE": 15.5}}, "under HF and H₂": {"100 °C": {"r²SCAN": -24.9, "r²SCAN+rVV10": -25.9, "PBEsol": -30.8, "RPBE": -25.7}, "400 °C": {"r²SCAN": -5.8, "r²SCAN+rVV10": -6.4, "PBEsol": -9.1, "RPBE": -6.3}, "800 °C": {"r²SCAN": 3.1, "r²SCAN+rVV10": 2.8, "PBEsol": 1.1, "RPBE": 2.8}}}}, "the lowest form, in r²SCAN": {"form": "The guest lies 1.79 Å from the nearest site, which is one of Cu.", "guest's nearest atoms' distances, Å": {"Cu": [2.06, 2.06, 2.06, 2.06, 2.06, 2.06]}, "guest's Bader charge, e": -0.8, "guest's Bader volume, Å³": 8.0, "quanta of the guest's vibrations, meV": [39, 39, 39], "relaxation volume, Å³": 15.6, "strain energy of the fixed cell, eV": 0.1, "atoms around the guest (x y z from it, Å)": "Cu 0.00 -2.06 0.00; Cu -2.06 0.00 0.00; Cu 0.00 0.00 -2.06; Cu 0.00 0.00 2.06; Cu 2.06 0.00 0.00; Cu 0.00 2.06 0.00; Cu -1.81 -1.81 -1.81; Cu -1.81 -1.81 1.81; Cu 1.81 -1.81 -1.81; Cu 1.81 -1.81 1.81; Cu -1.81 1.81 -1.81; Cu -1.81 1.81 1.81; Cu 1.81 1.81 -1.81; Cu 1.81 1.81 1.81"}, "the highest saddle for travel in all three dimensions, in r²SCAN": {"on a hop in which": "the guest moves 1.55 Å", "form": "The guest lies 1.47 Å from the nearest site, which is one of Cu.", "guest's nearest atoms' distances, Å": {"Cu": [1.92, 1.92, 1.92, 2.28]}, "guest's Bader charge, e": -0.76, "guest's Bader volume, Å³": 8.3, "quanta of the guest's vibrations across the path, meV": [52, 52], "relaxation volume, Å³": 16.7, "strain energy of the fixed cell, eV": 0.11, "atoms around the guest (x y z from it, Å)": "Cu -0.70 -0.70 1.64; Cu 1.64 -0.70 -0.70; Cu -0.70 1.64 -0.70; Cu 1.32 1.32 1.32; Cu -0.54 -2.40 -0.54; Cu -2.40 -0.54 -0.54; Cu -0.54 -0.54 -2.40; Cu 1.28 -2.36 1.28; Cu -2.36 1.28 1.28; Cu 1.28 1.28 -2.36; Cu 1.29 -0.54 3.08; Cu 3.08 -0.54 1.29; Cu -0.54 1.29 3.08; Cu 3.08 1.29 -0.54; Cu -0.54 3.08 1.29; Cu 1.29 3.08 -0.54"}, "path": {"about": "These hops can be repeated without end, with any steps between forms that differ by under 0.35 Å, which are taken to have no barrier and aren't listed. Energies here are r²SCAN's with the quicker settings, which can be 0.1 eV or more off, over form A, which is the lowest. A form with no energy wasn't fully relaxed in DFT, and its shape may be a learned potential's.", "forms": {"A": {"energy, eV": 0.0, "form": "The guest lies 1.79 Å from the nearest site, which is one of Cu.", "guest's nearest atoms' distances, Å": {"Cu": [2.06, 2.06, 2.06, 2.06, 2.06, 2.06]}}, "B": {"energy, eV": 0.12, "form": "The guest lies 1.55 Å from the nearest site, which is one of Cu.", "guest's nearest atoms' distances, Å": {"Cu": [1.93, 1.93, 1.93, 1.93]}}}, "hops": [{"from": "A", "to": "B", "in which": "the guest moves 1.55 Å", "top, eV": 0.27}, {"from": "B", "to": "A", "in which": "the guest moves 1.55 Å", "top, eV": 0.27}]}, "run_times": ["a perfect crystal, relaxed in r²SCAN in VASP, 3 runs (1 atoms): 43 to 139 s each on 32 vCPUs (AMD EPYC).", "a perfect crystal, relaxed in PBEsol in VASP, 2 runs (1 atoms): 47 to 59 s each on 32 vCPUs (AMD EPYC).", "a perfect crystal, relaxed in RPBE in VASP, 2 runs (1 atoms): 54 to 70 s each on 32 vCPUs (AMD EPYC, Intel Xeon).", "a perfect crystal, relaxed in r²SCAN+rVV10 in VASP, 2 runs (1 atoms): 77 to 83 s each on 32 vCPUs (Intel Xeon).", "a reference gas, relaxed in r²SCAN in VASP, with its vibrations, 3 runs (2 atoms): 197 to 355 s each on 16 vCPUs (AMD EPYC, Intel Xeon).", "a reference gas, relaxed in PBEsol in VASP, with its vibrations, 3 runs (2 atoms): 142 to 195 s each on 16 vCPUs (AMD EPYC, Intel Xeon).", "a reference gas, relaxed in RPBE in VASP, with its vibrations, 3 runs (2 atoms): 90 to 153 s each on 16 vCPUs (AMD EPYC).", "a reference gas, relaxed in r²SCAN+rVV10 in VASP, with its vibrations, 3 runs (2 atoms): 550 to 829 s each on 16 vCPUs (AMD EPYC).", "single points in r²SCAN and r²SCAN+rVV10 in VASP, with Bader charges by critic2, and r²SCAN's levels on the fine mesh, 4 runs (108 to 109 atoms): 1,511 to 3,235 s each on 32 vCPUs (AMD EPYC, Intel Xeon).", "a PBEsol single point in VASP, on the coarse mesh, 4 runs (108 to 109 atoms): 512 to 1,125 s each on 16 vCPUs (AMD EPYC, Intel Xeon).", "a RPBE single point in VASP, on the coarse mesh, 4 runs (108 to 109 atoms): 669 to 1,018 s each on 16 vCPUs (AMD EPYC).", "a search for forms and paths with the learned potential PET-MAD-S 1.6, which only proposes structures (109 atoms): 653 s on 8 vCPUs (AMD EPYC).", "a search for forms and paths with the learned potential PET-OMat-S 1.0, which only proposes structures (109 atoms): 404 s on 8 vCPUs (Intel Xeon).", "the choice of the next runs, with any further paths from the learned potential PET-MAD-S 1.6, 3 runs: 2 to 4 s each on 4 vCPUs (AMD EPYC).", "a r²SCAN single point in VASP, to screen a proposed structure, 4 runs (109 atoms): 572 to 969 s each on 16 vCPUs (AMD EPYC, Intel Xeon).", "a r²SCAN relaxation in VASP, with the guest's force constants, 2 runs (109 atoms): 2,253 to 3,074 s each on 32 vCPUs (Intel Xeon).", "a r²SCAN search for a saddle in VASP, with the guest's force constants and a descent to its ends (109 atoms): 3,536 s on 32 vCPUs (AMD EPYC).", "PBEsol single points in VASP, with and without spin, 2 runs (109 atoms): 1,233 to 2,040 s each on 16 vCPUs (AMD EPYC, Intel Xeon)."]}